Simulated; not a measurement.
{"property": "nucleation of a metal on a surface: a small cluster, flat against heaped", "metal": "Nb", "atoms": 4, "substrate": "Rh(111)", "series": ["Nb clusters on Rh(111), by the number of atoms", "Clusters of 4 atoms on Rh(111), by the metal", "Clusters of 4 Nb atoms, by the substrate"], "slab": "The slab was cut from the bulk crystal, and its lowest 32 atoms are held. Its cell has 64 atoms.", "method": "Plane-wave PAW DFT, with a dipole correction, a 3×3 k-mesh and 0.15 eV of Gaussian smearing, from which the energies are extrapolated to none. PBEsol (cutoff 420 eV) chose the structures. r²SCAN+rVV10 (450 eV) and RPBE (420 eV) relaxed those again wherever they give a value, with no wider search. Each of these has its own lattice constant. In the DFT code each final energy had a search for lower electronic states with collinear spins, which doesn't try every magnetic order. There is no spin–orbit, zero-point or thermal term, and no vibrations were calculated. The free atom is in each method's lowest state, which needn't be the real atom's.", "search": "The learned potentials PET-MAD-S v1.6.0 and PET-OMat-S v1.0.0 (with D3) relaxed 200 random, grown and altered starts, and any that split or came within 4.3 Å of its periodic image was dropped. PBEsol at 420 eV on a 2×2 k-mesh shifted off Γ began to relax 11 of their low structures, and went on with 4, of which 3 had the full settings. A potential also chose some of the relaxations' steps, but every structure here ends on DFT's own forces (at most 0.06 eV/Å, or 0.08 in the other relaxed methods).", "definitions": "A cluster is heaped if an atom sits on top of others, or stands over 1.2 Å above one and clearly further from the slab, so an upright one counts. Any other is called flat, and can be tilted, puckered or even three-dimensional. Either may be a saddle. One under which a bond of the slab has parted counts apart, as reacted. Reactions, alloying and defects weren't searched for. But for their difference, the energies are of the lower of flat and heaped, and a positive binding is a gain.", "known_errors": "This method missed our own marks against measurements. In r²SCAN+rVV10, dimers' binding on metals had a median error of 47% (0.09 eV; always guessing the measured median gives 34%), too strong in 6 of 14, with the right sign in 10 of 11 changes over 0.1 eV. Lone atoms' binding, nearly all on metals, had a median error of 26% (0.53 eV; always guessing the measured median gives 15%), too strong in 21 of 26, with the right sign in 48 of 62 changes over 0.1 eV. Whether the flat cluster of six is the lower gave the observed wetting in 50 of 59 pairs, and wrongly said 'wets' in 9 and 'does not wet' in 0, while guessing that metals alone are wetted gets 50. No nitride, silica or passivated face was among these. A search of twice the effort from another seed, on 25 random pairs of this sort, ended over 0.1 eV lower for 8 of 129 structures and as much higher for 1 (by at most 1.2 eV, or 11% of that one's binding against free atoms). It found 6 forms that the first hadn't, and missed 3. With a denser mesh (and a metal one layer thicker) or a wider sheet, the binding per atom of 12 clusters of four against free atoms moved by at most 0.09 eV (2%). Heaped less flat moved by at most 0.11 eV (10% of its mean size), but for one case whose new search missed the lowest heap, by 2.0 eV.", "doubts": ["Some of these results are doubtful; see the notes after them."], "energies_eV": {"heaped less flat, for the whole cluster (positive if flat is lower)": {"PBEsol": 1.37, "r²SCAN+rVV10": 1.45, "RPBE": 1.14}, "binding per atom, against lone adatoms": {"PBEsol": -0.29, "r²SCAN+rVV10": -0.3, "RPBE": -0.29}, "binding of the last atom, against a lone adatom": {"PBEsol": -0.45, "r²SCAN+rVV10": -0.44, "RPBE": -0.48}, "energy per atom over the bulk metal": {"PBEsol": 0.32, "r²SCAN+rVV10": 0.23, "RPBE": 0.31}, "binding per atom, against free atoms": {"PBEsol": 7.38, "r²SCAN+rVV10": 6.53, "RPBE": 6.08}, "binding against two clusters, of 2 and 2 atoms": {"PBEsol": -0.36, "r²SCAN+rVV10": -0.39, "RPBE": -0.48}}, "agreement_on_the_sign": {"heaped less flat, for the whole cluster (positive if flat is lower)": "all 3 methods agree", "binding per atom, against lone adatoms": "all 3 methods agree"}, "structures_in_PBEsol": {"surface_cell_ang": [[10.69, 0.0], [5.35, 9.26]], "flat": {"shape": "planar", "raised_atoms": 0, "distances_between_neighbours_ang": [2.82, 2.92, 2.93, 2.97, 2.97], "each_atom's_nearest_in_the_slab_ang": ["Rh 2.32, Rh 2.32, Rh 2.66", "Rh 2.43, Rh 2.53, Rh 2.53", "Rh 2.43, Rh 2.53, Rh 2.53", "Rh 2.36, Rh 2.44, Rh 2.45"], "heights_over_the_clean_slab's_highest_atom_but_H_ang": [1.89, 2.03, 2.03, 1.92], "largest_move_of_a_slab_atom_but_H_ang": 0.15, "bader_charge_e": 2.71, "atoms'_Hirshfeld_moments_muB": [0.0, -0.2, -0.2, -0.2], "moment_of_the_cell_muB": -0.6, "work_function_eV": 3.34, "binding_within_the_cluster_lifted_off_and_frozen_eV": 10.41, "binding_of_that_frozen_cluster_to_the_slab_eV": 19.12, "distance_to_its_periodic_image_ang": 6.7, "atoms_from_its_middle_ang": ["Nb 2.25 -1.30 -0.08", "Nb -0.72 -1.22 0.06", "Nb 0.69 1.22 0.06", "Nb -2.23 1.29 -0.05"], "nearest_slab_atoms_ang": ["Rh 3.33 -0.27 -1.85", "Rh 1.90 -2.75 -1.86", "Rh -3.51 2.03 -1.89", "Rh -0.79 -2.70 -1.86", "Rh 1.95 2.03 -1.86", "Rh -0.75 2.03 -1.85", "Rh -2.13 -0.37 -1.85", "Rh 0.59 -0.34 -1.92", "Rh 4.60 -2.65 -1.92"]}, "heaped": {"shape": "three-dimensional", "raised_atoms": 1, "distances_between_neighbours_ang": [2.47, 2.47, 2.48, 2.98, 2.98, 2.98], "each_atom's_nearest_in_the_slab_ang": ["Rh 2.47, Rh 2.50, Rh 2.51", "Rh 2.47, Rh 2.50, Rh 2.50", "Rh 2.47, Rh 2.50, Rh 2.51", "Rh 3.98"], "heights_over_the_clean_slab's_highest_atom_but_H_ang": [2.02, 2.02, 2.02, 3.8], "largest_move_of_a_slab_atom_but_H_ang": 0.16, "bader_charge_e": 2.16, "atoms'_Hirshfeld_moments_muB": [0.0, 0.0, 0.0, 0.0], "moment_of_the_cell_muB": 0.0, "work_function_eV": 3.8, "binding_within_the_cluster_lifted_off_and_frozen_eV": 14.0, "binding_of_that_frozen_cluster_to_the_slab_eV": 14.15, "distance_to_its_periodic_image_ang": 7.7, "atoms_from_its_middle_ang": ["Nb 0.00 -1.72 -0.44", "Nb 1.49 0.86 -0.45", "Nb -1.49 0.86 -0.44", "Nb 0.00 0.00 1.33"], "nearest_slab_atoms_ang": ["Rh 0.00 -3.14 -2.47", "Rh 2.73 1.57 -2.47", "Rh -2.72 1.58 -2.47", "Rh 0.00 1.60 -2.32", "Rh -1.38 -0.80 -2.32", "Rh 1.39 -0.80 -2.32"]}}, "lone_adatom": {"binding_against_the_free_atom_eV": {"PBEsol": 7.67, "r²SCAN+rVV10": 6.83, "RPBE": 6.37}, "in_PBEsol": {"each_atom's_nearest_in_the_slab_ang": ["Rh 2.32, Rh 2.32, Rh 2.32"], "heights_over_the_clean_slab's_highest_atom_but_H_ang": [1.72], "largest_move_of_a_slab_atom_but_H_ang": 0.14, "bader_charge_e": 1.02, "atoms'_Hirshfeld_moments_muB": [0.0], "moment_of_the_cell_muB": 0.0, "work_function_eV": 4.33}}, "free_atom's_unpaired_electrons": {"PBEsol": 5.0, "r²SCAN+rVV10": 5.0, "RPBE": 5.0}, "bulk_metal_cohesive_energy_eV": {"PBEsol": 7.7, "r²SCAN+rVV10": 6.76, "RPBE": 6.39}, "clean_slab_in_PBEsol": {"work_function_eV": 5.29}, "other_runs": "Those of the lone adatom, the clean slab and the other references are in this pair's record of two atoms, and each smaller cluster's in its own.", "notes_on_the_results": {"doubts": ["The program questioned the state or energy of the free atom in PBEsol (fractionally_occupied_shell).", "The clean slab is magnetic in r²SCAN+rVV10, which may be an artefact, and the energies there include whatever of that magnetism the metal quenches."]}, "run_times": ["search for a cluster's structures on the learned potential PET-MAD-S v1.6.0 (68 atoms): 724 s on 8 vCPUs (AMD EPYC).", "search for a cluster's structures on the learned potential PET-OMat-S v1.0.0 (68 atoms): 311 s on 8 vCPUs (AMD EPYC).", "PBEsol points of a first look at a cluster (first steps chosen on PET-MAD-S v1.6.0, corrected to them), in the DFT code, 6 runs (68 atoms): 18 to 40 s each on one H100.", "PBEsol points of a first look at a cluster (first steps chosen on PET-OMat-S v1.0.0, corrected to them), in the DFT code, 5 runs (68 atoms): 15 to 16 s each on one H100.", "PBEsol points that relax a cluster, with the search for lower states (first steps chosen on PET-MAD-S v1.6.0, corrected to them), in the DFT code, 3 runs (68 atoms): 29 to 42 s each on one H100.", "r²SCAN+rVV10 points that relax a cluster, with the search for lower states (first steps chosen on PET-MAD-S v1.6.0, corrected to them), in the DFT code, 2 runs (68 atoms): 42 to 43 s each on one H100.", "RPBE points that relax a cluster, with the search for lower states (first steps chosen on PET-MAD-S v1.6.0, corrected to them), in the DFT code, 2 runs (68 atoms): 41 to 57 s each on one H100.", "PBEsol single points of a cluster lifted off its slab, with the search for lower states, in the DFT code, 2 runs (4 atoms): 11 to 15 s each on one H100."]}